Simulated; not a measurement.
{"formula": "Zr2Ru5B2Sb", "space_group": "P4/mbm", "property": "orbital make-up of the electronic states", "method": {"name": "r²SCAN, with Löwdin's projections of the states", "program": "our DFT code", "known_error": "In our tests on 61 crystals, our DFT code and VASP agreed within 0.05 eV on a centre and 1 point on a share nine times in ten, but another choice of orbitals often changes a share by 10 to 60% of itself, and typically moves a centre by 0.1 eV, or by 0.3 for an early metal's d and 0.7 for a metal's p."}, "notes": ["Our DFT code projects the states on free atoms' orbitals, made orthogonal by Löwdin's method, and our own script averages over energy, so counts and shares are approximate.", "A shell's centre is the mean energy of the middle 80% of its filled states, over all its element's atoms, and its marks are the means around their 10% and 90% points. Its count includes its share of the bonds, so a formally empty shell has one too.", "Energies are from the Fermi level, and states are counted down to −12 eV, or −17 for Zr 4d, B 2p, Sb 5s and Sb 5p. A shell may have gaps between its marks, so its centre is a mean and needn't be a level. Weight in a distant band can pull a mark far out, and the centre too.", "Densities of states are of both spins, and are converged to about 5%, except beside narrow peaks and in dips. Those at the Fermi level are averaged over about 0.1 eV, so beside a steep edge they take in its tail.", "The rest of the states lies in shells that aren't named, such as most elements' outer s, or in no orbital, as between the atoms. Most metals' empty p shells aren't projected on, so their neighbours' counts and shares take in part of that weight.", "These states are calculated without spin–orbit coupling, which would split Sb 5p."], "structure": {"cell": {"a": 9.47, "c": 3.099}, "sites": [["Zr", "4g", 0.1753, 0.6753, 0], ["Ru", "2c", 0, 0.5, 0.5], ["Ru", "8j", 0.0706, 0.2201, 0.5], ["B", "4g", 0.3793, 0.8793, 0], ["Sb", "2a", 0, 0, 0]], "relaxed_in": "r²SCAN", "starting_structure": "a guess, made by putting other elements into another crystal's structure, and relaxing or resizing it with learned potentials"}, "values": {"filled_shells": {"Zr 4d": {"electrons_per_atom": 2.8, "centre_eV": -2.71, "lower_mark_eV": -5.7, "upper_mark_eV": -0.7}, "Ru 4d": {"electrons_per_atom": 7.4, "centre_eV": -2.7, "lower_mark_eV": -5.4, "upper_mark_eV": -0.8}, "B 2p": {"electrons_per_atom": 2.4, "centre_eV": -4.1, "lower_mark_eV": -5.9, "upper_mark_eV": -1.4}, "Sb 5s": {"electrons_per_atom": 1.4, "centre_eV": -11.04, "lower_mark_eV": -12.4, "upper_mark_eV": -7.1}, "Sb 5p": {"electrons_per_atom": 3.2, "centre_eV": -4.83, "lower_mark_eV": -7.2, "upper_mark_eV": -2.0}}, "states_at_the_fermi_level_per_eV_per_atom": 0.31, "mean_states_per_eV_per_atom_in_ranges_from_the_fermi_level": {"−1.5 to 0 eV": 0.85, "−0.3 to 0 eV": 0.39, "0 to 0.3 eV": 0.24, "0 to 1.5 eV": 0.35}, "shares_at_the_fermi_level_percent": {"Ru 4d": 56, "Zr 4d": 20, "B 2p": 7, "Sb 5p": 2, "the rest": 15}, "states_at_the_fermi_level_per_eV_per_atom_of_its_element": {"Zr 4d": 0.31, "Ru 4d": 0.35, "B 2p": 0.11, "Sb 5s": 0.006, "Sb 5p": 0.071}}, "ground_state": {"method": "r²SCAN", "program": "our DFT code", "energy_above_hull_meV_per_atom": 0, "magnetic_order": "none"}, "notes_on_the_results": {"notes": ["Within 1.5 eV of the Fermi level the density of states, per eV and atom and averaged over about 0.1 eV, is highest (1.27) at −1.05 eV. It stays above half of that from −2.73 to −0.43 eV, which reaches beyond those 1.5 eV. Within 1.5 eV of the Fermi level it is lowest (0.13) at +0.65 eV."]}, "run_times": {"this_property": ["Our DFT code, r²SCAN single point with density of states (20 atoms, 176 k-points, 1,029-point k-mesh for the density of states): 27 s on 16 vCPUs (AMD EPYC)."]}}